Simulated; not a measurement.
{"property": "segregation of a dopant, solute or vacancy to a planar fault", "host": "SiC", "host_structure": "zinc-blende", "fault": "extrinsic stacking fault on (1 1 1)", "guest": "Sb on a site of Si, at a charge of +1", "series": ["Guests on sites of Si at the extrinsic stacking fault on (1 1 1) in zinc-blende SiC"], "definition": "A segregation energy is that of the cell with the guest at a site, less that with it at the reference, 11.6 Å from the fault's middle. A negative one means that the fault binds the guest. The cell has a uniform background of opposite charge, and no free carriers. The record is for this charge alone, which needn't be the stable one. The fault is polar: in r²SCAN an electron's potential energy steps by +0.253 eV across it, as the height rises towards the cation face. So a positive guest lies 0.253 eV higher anywhere below the fault, until free carriers screen the step. Its energies are shifted to count from the crystal on the other side, with the repeated cell's own field taken out. Every method takes r²SCAN's step, so they agree more than they otherwise would.", "method": "r²SCAN, with plane waves and PAW, in a fixed periodic cell of 240 sites, in which the faults lie 25 Å apart and the guest 10.7 Å from its images. The learned potential PET-MAD, which knows no charge, relaxed 24 starts, with the guest or its neighbours pushed off each site. r²SCAN relaxed every atom, from each ideal site, shaken and without symmetry. The plane waves faded out smoothly about a cutoff of 390 eV, with Gaussian smearing of 0.01 eV, and energies are taken to zero width. The k-mesh was 2×2×1, shifted off Γ. The DFT code's search for lower electronic states ran on each final structure, and included magnetic ones. HSE06 and PBEsol repeated the main sites as single points on r²SCAN's structures, at 390 and 390 eV. The structures were scaled by 1.000 for PBEsol, which brings the pure host to that functional's own volume. There is no spin–orbit coupling, and no vibration or temperature. Neighbours are listed out to 2.30 Å, or to 1.22 times the nearest one's distance if that is more.", "known_errors": "No segregation energy has been checked against a measurement. Wider or longer cells moved ten guests' energies by 0.003 eV (3%) on average, and at most by 0.019. A search with about three times the starts, and harder shakes, changed one of 32 cases drawn at random by over 0.01 eV: an interstitial H, by 0.08. None of those guests had a lone pair.", "segregation_energy_on_the_site_nearest_the_fault's_middle_eV": {"r2SCAN": 0.163, "HSE06": 0.166, "PBEsol": 0.167}, "agreement": "The methods agree on the sign. They span 0.004, or 2% of their mean size.", "lowest_site_near_the_fault": {"height_ang": 4.09, "segregation_energy_eV": {"r2SCAN": 0.03, "HSE06": 0.03, "PBEsol": 0.036}}, "sites": [{"height_ang": -0.95, "segregation_energy_eV": {"r2SCAN": 0.163, "HSE06": 0.166, "PBEsol": 0.167}, "r2SCAN": {"without_the_guest": {"stacking": "cubic", "neighbours_ang": "4 C at 1.885", "bader_charge_e": 2.9}, "neighbours_ang": "4 C at 2.056", "move_off_the_site_ang": 0.0, "bader_charge_e": 1.81, "gap_on_a_mesh_that_misses_the_band_edges_eV": 2.25}}, {"height_ang": 1.57, "segregation_energy_eV": {"r2SCAN": 0.072, "HSE06": 0.075, "PBEsol": 0.077}, "r2SCAN": {"without_the_guest": {"stacking": "hexagonal", "neighbours_ang": "3 C at 1.888, 1 C at 1.893", "bader_charge_e": 2.88}, "neighbours_ang": "4 C at 2.062", "move_off_the_site_ang": 0.0, "bader_charge_e": 1.76, "gap_on_a_mesh_that_misses_the_band_edges_eV": 2.3}}, {"height_ang": -3.47, "segregation_energy_eV": {"r2SCAN": 0.203}, "r2SCAN": {"without_the_guest": {"stacking": "hexagonal", "neighbours_ang": "3 C at 1.888, 1 C at 1.893", "bader_charge_e": 2.88}, "neighbours_ang": "4 C at 2.062", "move_off_the_site_ang": 0.0, "bader_charge_e": 1.76, "gap_on_a_mesh_that_misses_the_band_edges_eV": 2.14}}, {"height_ang": 4.09, "segregation_energy_eV": {"r2SCAN": 0.03, "HSE06": 0.03, "PBEsol": 0.036}, "r2SCAN": {"without_the_guest": {"stacking": "cubic", "neighbours_ang": "4 C at 1.885", "bader_charge_e": 2.9}, "neighbours_ang": "4 C at 2.058", "move_off_the_site_ang": 0.01, "bader_charge_e": 1.8, "gap_on_a_mesh_that_misses_the_band_edges_eV": 2.27}}, {"height_ang": -11.01, "segregation_energy_eV": {"r2SCAN": 0.253}, "r2SCAN": {"without_the_guest": {"stacking": "cubic", "neighbours_ang": "4 C at 1.886", "bader_charge_e": 2.89}, "neighbours_ang": "4 C at 2.060", "move_off_the_site_ang": 0.0, "bader_charge_e": 1.77, "gap_on_a_mesh_that_misses_the_band_edges_eV": 1.97}}, {"height_ang": 11.64, "role": "the reference", "stands_at_eV": 0.0, "r2SCAN": {"without_the_guest": {"stacking": "cubic", "neighbours_ang": "4 C at 1.886", "bader_charge_e": 2.89}, "neighbours_ang": "4 C at 2.060", "move_off_the_site_ang": 0.0, "bader_charge_e": 1.77, "gap_on_a_mesh_that_misses_the_band_edges_eV": 2.0}}], "clean_fault_r2SCAN": {"energy_mJ_per_m2": -1.5, "expansion_along_the_normal_ang": 0.015, "volume_for_each_site_ang3": 10.34}, "perfect_crystal_r2SCAN": {"space_group": "F-43m (216)", "unstrained_cell_to_which_the_indices_refer": {"a_ang": 4.356, "b_ang": 4.356, "c_ang": 4.356, "alpha": 90.0, "beta": 90.0, "gamma": 90.0}, "bulk_modulus_at_fixed_shape_and_sites_GPa": 227, "unstrained_gap_eV": 1.72}, "structures_r2SCAN": {"about": "The atoms are those nearest the guest, in Å from it, with z along the fault's normal.", "cell_ang": [[9.241, -5.336, 0.0], [0.0, 10.671, 0.0], [0.0, 0.0, 25.167]], "at_a_height_of_-0.95_ang": ["Sb 0.000 0.000 0.000", "C -1.678 -0.969 -0.687", "C 1.678 -0.969 -0.687", "C 0.000 1.938 -0.687", "C 0.000 0.000 2.057", "C 0.000 0.000 -3.135", "Si 1.570 2.716 -0.002", "Si 3.137 0.002 -0.002", "Si -1.567 -2.718 -0.002", "Si 1.567 -2.718 -0.002", "Si -3.137 0.002 -0.002", "Si -1.570 2.716 -0.002", "Si 1.573 0.908 2.570", "Si 0.000 -1.816 2.570", "Si -1.573 0.908 2.570", "Si -1.571 -0.907 -2.578", "Si 1.571 -0.907 -2.578", "Si 0.000 1.814 -2.578"], "at_the_reference": ["Sb 0.000 0.000 0.000", "C 1.680 0.970 -0.689", "C 0.000 -1.940 -0.689", "C -1.680 0.970 -0.689", "C 0.000 0.000 2.062", "Si -3.137 -0.001 0.002", "Si 1.568 2.718 0.002", "Si 3.138 -0.001 0.002", "Si -1.570 -2.716 0.002", "Si 1.570 -2.716 0.002", "Si -1.567 2.718 0.002", "Si -1.573 -0.908 2.569", "Si 0.000 1.816 2.569", "Si 1.573 -0.908 2.569", "Si 1.568 0.905 -2.575", "Si 0.000 -1.810 -2.575", "Si -1.568 0.905 -2.575"]}, "run_times": ["r²SCAN relaxation of the perfect crystal, in the DFT code (2 atoms): 8 s on 8 vCPUs (AMD EPYC).", "r²SCAN relaxation of a fault, with single points of it and of the perfect crystal, in the DFT code, 2 runs (20 to 38 atoms): 52 to 78 s each on 16 vCPUs (AMD EPYC, Intel Xeon 6975P-C).", "a search of a guest's sites and forms on the learned potential PET-MAD (240 atoms): 144 s on 16 vCPUs (AMD EPYC).", "r²SCAN runs of the wide cell without a guest, in the DFT code, 2 runs (240 atoms): 9 to 117 s each on 16 vCPUs (AMD EPYC, AMD EPYC 9755).", "r²SCAN relaxation and single point of a guest at one site, in the DFT code, 6 runs (240 atoms): 115 to 291 s each on 16 vCPUs (AMD EPYC, Intel Xeon, Intel Xeon 6975P-C).", "HSE06 single points on r²SCAN's structures, in the DFT code (240 atoms): 42 s on one H100.", "PBEsol search for the perfect crystal's volume, in the DFT code (2 atoms): 3 s on 8 vCPUs (AMD EPYC).", "PBEsol single points on r²SCAN's structures, in the DFT code, 4 runs (240 atoms): 68 to 108 s each on 16 vCPUs (AMD EPYC 9755, Intel Xeon 6975P-C)."]}